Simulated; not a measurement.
{"what": "One Ar atom of 25 eV hits bare amorphous InGaZnO₄, along the normal, as an ion from a plasma would", "aimed_at": "a point 0.1 Å from the middle of the widest gap between the top atoms", "series": "Other records change one of the energy, the projectile, the angle, the aim and the surface.", "method": "Born–Oppenheimer dynamics on r²SCAN forces from plane-wave PAW DFT in VASP, at a cutoff of 400 eV, with the PAW files O_GW_new, Zn_GW, In_d_GW, Ga_d_GW, H_GW and Ar_GW, the Γ point, Gaussian smearing of 0.08 eV and no dipole correction. Our script moved the atoms by velocity Verlet, with a varying time step. The slab was relaxed in r²SCAN, to forces of 0.04 eV/Å, and starts at rest, with no thermal or zero-point motion. The Ar arrives as a neutral atom with 25 eV far from the surface, and stands for an ion that has been neutralised on its way in. The atoms at the slab's back are on weak springs, with friction and a mass of at least 16 daltons, so that they take up the shock as a deep solid would. Atoms over 6.1 Å to the side of the first contact have a weaker friction, which takes up what would have spread sideways, unless the projectile has touched them or they're off their sites. Spin-polarised states are tried as atoms come loose. They're also tried every 70 steps while a bond is broken. If a trial's state is lower, and the atom or group that gains the moment is loose, that gets the difference back as motion, having been pulled back by too high a state. Otherwise the difference is lost. Whatever comes clear of the slab is taken out of the cell, and its energy is corrected for the rest of its way by calculating it and the slab apart. The run ends 60 fs after the last atom had 1 eV or was on its way out, or at a limit of time or steps. It goes on for up to 510 fs after the hardest collision while a halogen, or a projectile heavier than He, is driven in and most of the energy is potential, since it may then rebound. If a bond has changed, an atom other than H is over 2 Å from its place, or the slab has gained or lost an atom, it's then relaxed with its back held, which is a sudden quench.", "surface": "The slab was cut from a glass that the learned potential PET-MAD-S 1.6 quenched from the melt, and that r²SCAN+rVV10 relaxed to zero stress. Its lower part is held, and carries three split water molecules. That potential placed the water, and annealed the slab, and r²SCAN+rVV10 then chose among several forms. This is one patch of 1.2 nm² of one glass, whose sites differ from each other and from other patches'. For this impact it was repeated sideways, to 2 times the area. The cell is Ga₂₄In₂₄Zn₂₄O₁₀₂H₁₂, over 233 Å², and 11.4 Å thick. Here only 40 atoms count as its back, and the rest are free.", "known_errors": "This is one trajectory, and no yield or mean. The first collision changes smoothly with the aim and the energy, but what leaves and what damage stays can change wholly with a shift of a few tenths of an Å, as a real surface's vibrations would bring. The surface is undamaged, where one under a plasma is soon disordered. The electrons stay in their ground state, so an ion's neutralisation energy and any heating of the electrons are left out. Along the part of its path that lies no more than 1 Å outside the slab, Lindhard and Scharff's formula puts the projectile's loss to them at 2.9 eV (12% of its energy), which is only a rough guide for so slow an atom. The usual cells' sizes and frictions were tested with the learned potential NEP89 and a ZBL repulsion, on 780 impacts of Ar at 25 to 75 eV on 13 surfaces, against cells of about 800 to 1,500 atoms, which for the amorphous ones were wider but no deeper. The projectile's fate was the same in 97%, and the energy that it kept differed by a mean 0.4% of the impact's. Where either cell lost an atom off its top, both lost as many in about 70%. The counts of broken bonds differed by 28% of their mean. This sort of impact hasn't been checked against measurements.", "doubts": ["Some of these results are doubtful; see the notes after them."], "depths": "Depths count down from the host's top, which is the highest atom of its own elements in the slab at rest, outside any loose molecule, and are negative above that. Bonds are judged by distance.", "first_atoms_near_the_line_of_flight_in_r²SCAN": [{"atom": "O", "depth_Å": 1.79, "off_the_line_by_Å": 1.13, "bonded_to": "3 Zn", "its_shortest_bond_Å": 1.83, "Bader_charge_e": -1.18}, {"atom": "Zn", "depth_Å": 2.44, "off_the_line_by_Å": 1.83, "bonded_to": "4 O", "its_shortest_bond_Å": 1.85, "Bader_charge_e": 1.25}, {"atom": "Zn", "depth_Å": 3.12, "off_the_line_by_Å": 1.03, "bonded_to": "4 O", "its_shortest_bond_Å": 1.9, "Bader_charge_e": 1.29}, {"atom": "O", "depth_Å": 4.2, "off_the_line_by_Å": 1.05, "bonded_to": "1 Ga and 3 Zn", "its_shortest_bond_Å": 1.87, "Bader_charge_e": -1.28}], "outcome_in_r²SCAN": "The Ar is reflected, and keeps 1.64 eV (6.6% of its energy). Nothing else leaves within 474 fs. Once relaxed, atoms of the slab that have moved by over 1 Å: 2 In, 2 Zn and 2 O (the deepest began 4.2 Å beneath the host's top). The furthest move is 2.57 Å. Bonds between its remaining atoms that are broken: 4 In–O, 4 Zn–O and 1 Ga–O. New ones: 5 In–O, 4 Zn–O and 2 Ga–O (1.86 to 2.41 Å).", "the_trajectory_in_r²SCAN": {"fs": 474, "steps": 183, "the_projectile's_greatest_depth_Å": 3.08, "its_closest_approaches_Å": {"Ga": 2.8, "In": 1.89, "O": 1.77, "Zn": 1.82}, "what_came_clear": [{"what": "Ar", "through": "the top", "clear_after_fs": 414, "kinetic_energy_far_away_eV": 1.64, "degrees_from_the_normal": 45, "turned_by_degrees": 135, "cost_of_the_rest_of_its_way_when_taken_out_eV": 0.02}], "greatest_kinetic_energy_of_one_of_the_slab's_atoms_eV": {"O": {"in_the_trajectory": 6.26, "from_a_head-on_collision_of_two_free_atoms": 20.42}, "In": {"in_the_trajectory": 3.94, "from_a_head-on_collision_of_two_free_atoms": 19.15}, "Ga": {"in_the_trajectory": 0.6, "from_a_head-on_collision_of_two_free_atoms": 23.16}, "Zn": {"in_the_trajectory": 2.08, "from_a_head-on_collision_of_two_free_atoms": 23.54}}, "where_the_energy_is_at_the_end_eV": {"the_motion_of_all_that_left": 1.64, "the_motion_of_all_that_stayed": 6.06, "potential_energy": 8.94, "taken_up_by_friction": 7.78, "lost_by_the_total's_error": 0.59}, "some_steps": {"columns": ["fs", "the projectile's depth, Å", "its kinetic energy, eV", "its nearest atom, Å", "the slab's kinetic energy, eV", "the potential energy, eV"], "rows": [[1.2, -1.32, 25.02, "O 3.31", 0.0, -0.02], [7.1, -0.67, 24.87, "O 2.71", 0.0, 0.13], [13.1, -0.02, 23.61, "O 2.16", 0.05, 1.31], [19.4, 0.62, 19.02, "O 1.79", 1.15, 4.8], [26.6, 1.24, 14.42, "O 1.96", 5.38, 5.1], [34.2, 1.78, 11.86, "Zn 1.85", 7.22, 5.81], [43.9, 2.28, 10.59, "Zn 1.96", 6.81, 7.47], [53.0, 2.63, 10.18, "O 2.27", 5.84, 8.82], [74.9, 3.08, 0.73, "In 1.89", 10.29, 13.78], [110.2, 2.72, 1.77, "O 2.73", 10.36, 12.55], [193.8, 1.19, 1.84, "Zn 3.01", 8.68, 12.54], [298.0, -0.88, 1.72, "O 3.28", 7.73, 11.4], [393.3, -2.75, 1.66, "O 3.51", 7.01, 9.84], [435.3, null, null, null, 6.38, 9.57]]}}, "the_hardest_collision": {"about": "The step with the greatest force on the projectile, before anything had left. Its potential energy counts from the slab at rest and the projectile far away, and is a single point in each method on r²SCAN's structures.", "fs": 74.9, "depth_Å": 3.08, "nearest_atom": "In", "distance_Å": 1.89, "r²SCAN_force_eV_per_Å": 19.0, "the_projectile's_kinetic_energy_eV": 0.73, "potential_energy_eV": {"r²SCAN": 13.78, "r²SCAN+rVV10": 13.41, "PBEsol": 12.87, "RPBE": 14.66}, "the_methods'_spread": "1.79 eV, which is 7% of the impact's energy"}, "afterwards": {"about": "The slab was relaxed in r²SCAN to forces of 0.06 eV/Å, which can leave a few tenths of an eV of strain. The lasting energy is that of this slab, and of each atom or group that was taken out, relaxed and at rest, over the untouched slab's and the free projectile's. The other methods' are single points on r²SCAN's structures.", "lasting_energy_eV (negative is downhill)": {"r²SCAN": 2.18, "r²SCAN+rVV10": 2.15, "PBEsol": 1.98, "RPBE": 1.84}, "methods_on_its_sign": "they agree", "starting_places_with_no_like_atom_within_1_Å": "2 In, 2 Zn and 2 O", "the_furthest_moves_of_over_1_Å": ["O from -0.92 -0.65 -1.79 to -2.76 -1.44 -3.39", "Zn from 0.45 -0.93 -3.12 to 1.40 -2.53 -3.33", "In from -1.09 -4.02 -4.23 to -1.84 -2.87 -4.66", "Zn from -2.62 -1.33 -1.62 to -3.75 -1.24 -1.79", "O from -3.58 0.21 -2.61 to -3.42 0.62 -1.59", "In from 3.28 2.55 -3.80 to 4.32 2.65 -4.14"]}, "starting_structure": {"about": "36 atoms at and beneath the first contact, relaxed in r²SCAN. All places are in Cartesian Å, with x and y from the aim, and z from the host's top. The line of flight crosses x = y = 0 at z = -1.18.", "cell": [[-10.511, 10.751, 0.0], [-11.147, -10.751, 0.0], [0.0, 0.0, 25.4]], "r²SCAN_gap_on_these_k-points_eV": 2.0, "atoms": ["O 3.98 -1.50 -0.42", "O -3.83 -2.51 -0.95", "O 0.80 4.60 -0.99", "In -1.17 4.45 -1.18", "Zn -2.62 -1.33 -1.62", "O -0.92 -0.65 -1.79", "Ga 3.59 -0.49 -1.89", "Zn -4.92 1.49 -2.03", "O 4.03 1.27 -2.21", "O -1.75 2.87 -2.40", "Zn -1.50 1.04 -2.44", "Ga 1.57 4.63 -2.59", "O -3.58 0.21 -2.61", "O -2.23 -4.68 -2.60", "O 4.91 -1.54 -2.88", "Zn 0.45 -0.93 -3.12", "O 2.34 -0.97 -3.20", "O 1.24 3.05 -3.59", "In 3.28 2.55 -3.80", "In -3.26 3.42 -3.81", "O 0.81 -4.81 -3.82", "O -0.57 0.89 -4.20", "In -1.09 -4.02 -4.23", "Ga 3.67 -1.86 -4.32", "Ga -4.04 -0.12 -4.41", "O -0.22 -2.09 -4.57", "Ga -0.19 2.65 -4.69", "O -3.92 1.68 -4.96", "O -1.60 3.88 -5.02", "O 3.43 1.43 -5.46", "O -2.82 -0.97 -5.48", "Zn -1.02 -0.40 -5.52", "O 2.85 -1.63 -6.06", "Zn 0.93 -2.24 -6.11", "O 0.55 2.35 -6.38", "O 0.01 -0.75 -7.24"]}, "notes_on_the_results": {"doubts": ["The total energy fell by up to 0.59 eV (2% of the impact's energy)."]}, "run_times": ["r²SCAN relaxation in VASP, 2 runs (186 atoms): 4,363 to 9,011 s each on 32 vCPUs (AMD EPYC).", "single points of a free atom or molecule in VASP, in several spin states (r²SCAN) (1 atoms): 32 s on 16 vCPUs (AMD EPYC).", "a leg of a r²SCAN trajectory in VASP, 10 runs (187 atoms): 5,765 to 7,851 s each on 32 vCPUs (AMD EPYC, Intel Xeon).", "r²SCAN relaxation in VASP, after an impact, 2 runs (186 atoms): 7,742 to 14,838 s each on 32 vCPUs (AMD EPYC, Intel Xeon).", "single points in VASP (r²SCAN, r²SCAN+rVV10, PBEsol, RPBE), 3 runs (186 to 187 atoms): 1,201 to 1,738 s each on 32 vCPUs (AMD EPYC, Intel Xeon).", "single points of a free atom or molecule in VASP, in several spin states (r²SCAN, r²SCAN+rVV10, PBEsol, RPBE) (1 atoms): 54 s on 16 vCPUs (AMD EPYC).", "r²SCAN single point in VASP, with Bader's charges by critic2 (186 atoms): 1,355 s on 32 vCPUs (AMD EPYC)."]}